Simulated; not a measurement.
{"material": "Pm-3m TiRe(100) on I4/mmm La₂O₂Te(101)", "family": "metals on semiconductors and insulators", "design": {"substrate": "La2O2Te", "film": "TiRe", "fit": 1}, "method": "One abrupt interface between two stoichiometric slabs in vacuum, at 0 K, with the film strained to the substrate. Indices are on the axes of each space group's standard setting. Each crystal was relaxed beforehand in r²SCAN+rVV10 in VASP. The learned potential PET-MAD ranked its faces and endings, and with D3 chose the arrangement, and but for magnetic metals and some other magnets set the film's thinning and inner displacements and each slab's far face, which DFT holds as they are. r²SCAN+rVV10 in our DFT code (PAW, 480 eV, dipole correction) relaxed up to 6 Å on each side of the interface, and the same atoms of each slab alone, for up to three pairs of endings. The values are those of the pair with the highest work of separation less the cost of its two cuts, which is the potential's less what the bare slabs gain in DFT. Band edges are those of the unstrained bulk crystals in HSE06, plus any spin–orbit shift from r²SCAN in VASP, lined up by the atoms' potentials in each slab's middle, and followed to the interface along any field there.", "check_against_measurements": {"summary": "The barriers were compared with published measurements on 249 pairs, whatever face was measured and with a pair's two barriers related by its measured gap, and were 0.45 eV off for electrons and 0.53 for holes (root mean square), with the largest misses on wide gaps. Their differences between two substrates under one metal beat predicting none, though for electrons only narrowly without the gaps of over 5 eV, but those between two metals on one substrate didn't: they were 0.44 eV off against 0.38, though 70% of those measured at 0.2 eV or more had the right sign. The works were compared with those of 62 pairs, mostly from liquid drops on ceramics or glass and then raised by 28% (the median by which the solid metals' calculated surface energies exceed their liquids' measured surface tensions), and were 0.76 J/m² too high on average, most of all on nitrides, SiC and diamond, and their differences were worse than predicting none (1.04 against 0.54 J/m²). The dipole is unchecked. Where two metals' barriers were calculated to differ by 0.65 eV or more, the measured difference was typically a third of that, so a ranking of metals is the calculation's, and may not hold in real contacts. The 25 electron barriers that were calculated at 0.6 eV or less, with 1.5 eV or more for holes, were 0.5 eV too low on average. About a fifth of the library was added after this comparison: most of its magnets, ordered alloys and semimetals, every crystal of over 24 atoms, and those with Pr, Nd or a noble gas. Eleven electron barriers with those metals, seven of them Cr's, were then 0.77 eV off, or 0.43 without Cr on BN, which was 2.2 eV too low. Three more were stopped unfinished.", "properties": {"electron barrier": {"bar": "missed, with an error in a change of substrate of 0.63 eV, against a bar of 0.40 and 1.31 for predicting no change", "least_change_taken_as_resolved": "0.65 eV"}, "hole barrier": {"bar": "missed, with an error in a change of substrate of 0.80 eV, against a bar of 0.40 and 1.71 for predicting no change", "least_change_taken_as_resolved": "0.8 eV"}}, "failed": {"a barrier's change between two metals on one substrate": "an error of 0.44 eV, against a bar of 0.40 and 0.38 for predicting no change", "work of separation": "an error in a change of 1.04 J/m², against a bar of 0.45 and 0.54 for predicting no change"}}, "known_limit": "Against measurements of liquid metals on crystals with a gap, this method's works of separation did worse than predicting no change. They are those of ideal, clean faces, and can be many times the measured ones, above all on diamond, SiC and nitrides. Our DFT code often warns that a k-mesh, which is shifted off Γ, lacks the crystal's symmetry. For 107 bulk crystals with that warning, the HSE06 gaps were within 0.1 eV of VASP's. Its effect on the slabs is untested.", "warnings": ["Nothing tests how far the two crystals would react in time, or whether this interface could be grown. Other faces, endings or oxygen contents can give very different values."], "substrate": {"formula": "La2O2Te", "space_group": "I4/mmm", "lattice_lengths_A": [4.113, 4.113, 13.07], "face": "(101)", "cells_in_the_ending": 1, "outer_planes_before_relaxing": "La, O at 0.4 Å, Te at 1.3 Å, O at 2.3 Å", "on_the_relaxed_bare_face": "each element's outermost atom lies at a depth of 0.0 Å for La, 0.1 Å for O and 1.1 Å for Te", "hse06_gap_eV": 2.62, "r2scan_rvv10_gap_without_spin_orbit_coupling_eV": 2.46, "spin_orbit_coupling_included": true, "bare_ionisation_energy_eV": 3.01, "bare_electron_affinity_eV": 0.4}, "film": {"formula": "TiRe", "space_group": "Pm-3m", "lattice_lengths_A": [3.097, 3.097, 3.097], "face": "(100)", "cells_in_the_ending": 1, "outer_planes_before_relaxing": "Re, Ti at 1.5 Å", "on_the_relaxed_bare_face": "each element's outermost atom lies at a depth of 0.0 Å for Re and 1.4 Å for Ti", "note": "The lattice lengths are the unstrained crystal's, and the bare levels the strained film's.", "bare_work_function_eV": 4.61}, "fit": "11 cells of TiRe(100) on 4 of La₂O₂Te(101), with [021] along [1-1-1], in 112.7 Å² and 188 atoms; the film is strained by +4.8% and +1.9% in the plane and −3.2% along its normal", "values": {"electron_barrier_eV": 1.03, "hole_barrier_eV": 1.59, "work_of_separation_J_per_m2": 1.66, "shortest_distance_across_A": 1.98, "interface_dipole_eV": 3.19}, "standard_errors": {}, "definitions": {"electron_barrier_eV": "The substrate's conduction edge less the Fermi level.", "hole_barrier_eV": "The Fermi level less the substrate's valence edge.", "work_of_separation_J_per_m2": "The energy to part the interface into two relaxed slabs, with the film still strained.", "shortest_distance_across_A": "The shortest distance between an atom of the substrate and one of the film.", "interface_dipole_eV": "How far joining raises the film's levels against the substrate's, from where a common vacuum level puts them."}, "search": ["the learned potential PET-MAD, with D3's dispersion, relaxed 32 placings of 2 pairs of endings, and has a work of separation of 1.69 J/m² for this one", "La₂O₂Te ends, before relaxing and in one cell of its face, in La, O at 0.4 Å, Te at 1.3 Å, O at 2.3 Å", "TiRe ends, before relaxing and in one cell of its face, in Re, Ti at 1.5 Å"], "other_endings": ["in the same DFT with TiRe ending in Ti, Re at 1.5 Å, which ranks 1.06 J/m² behind: electron barrier 0.43 eV, hole barrier 2.18 eV, dipole +2.48 eV and work of separation 0.83 J/m², with a bare work function of 3.31 eV for TiRe and Ti–O nearest across (its joined cell's furthest atom, of Te, moved 1.12 Å)"], "bonding": "shortest distance across 1.98 Å (Re–O, the film's atom first); contacts within 1.17 times their covalent radii and 0.7 Å of both atoms' shortest: Re–O 3.5 per nm² at 1.98–2.14 Å, Re–Te 4.4 per nm² at 2.87–3.18 Å, Re–La 6.2 per nm² at 2.88–3.56 Å, Ti–La 1.8 per nm² at 3.34–3.41 Å", "structure": {"cell_A": [[2.056, 6.851, 0.0], [-14.396, 6.851, 0.0], [0.0, 0.0, 44.8]], "symbols": "La O Te O La La O Te O La La O Te O La La O Te O La La O Te O La La O Te O La La O Te O La La O Te O La La O Te O La La O Te O La La O Te O La La O Te O La La O Te O La La O Te O La La O Te O La La O Te O La La O Te O La La O Te O La La O Te O La La O Te O La Ti Re Ti Re Ti Re Ti Re Ti Re Ti Re Ti Re Ti Re Ti Re Ti Re Ti Re Ti Re Ti Re Ti Re Ti Re Ti Re Ti Re Ti Re Ti Re Ti Re Ti Re Ti Re Ti Re Ti Re Ti Re Ti Re Ti Re Ti Re Ti Re Ti Re Ti Re Ti Re Ti Re Ti Re Ti Re Ti Re Ti Re Ti Re Ti Re Ti Re Ti Re Ti Re Ti Re Ti Re", "substrate_atoms": 100, "positions_from_the_learned_potential_A": [[-10.28, 7.26, 7.27], [-8.23, 8.26, 7.4], [-10.28, 11.66, 8.33], [-10.28, 7.98, 9.37], [-8.23, 9.15, 9.62], [-10.28, 6.24, 11.0], [-8.23, 7.43, 11.3], [-10.28, 10.55, 12.28], [-10.28, 6.82, 13.26], [-8.23, 7.96, 13.62], [-10.28, 5.06, 14.86], [-12.34, 6.2, 15.22], [-10.28, 9.32, 16.2], [-10.28, 5.59, 17.18], [-12.34, 6.73, 17.54], [-8.23, 10.68, 18.78], [-10.28, 11.82, 19.14], [-10.28, 8.09, 20.12], [-8.24, 11.23, 21.1], [-10.3, 12.37, 21.39], [-8.27, 9.48, 22.72], [-10.36, 10.59, 22.95], [-10.32, 6.92, 24.31], [-8.45, 10.1, 25.05], [-10.49, 11.34, 25.15], [-6.17, 7.26, 7.27], [-4.11, 8.26, 7.4], [-8.23, 4.81, 8.33], [-6.17, 7.98, 9.37], [-4.11, 9.15, 9.62], [-6.17, 6.24, 11.0], [-4.11, 7.43, 11.3], [-6.17, 10.55, 12.28], [-6.17, 6.82, 13.26], [-4.11, 7.96, 13.62], [-6.17, 5.06, 14.86], [-8.23, 6.2, 15.22], [-6.17, 9.32, 16.2], [-6.17, 5.59, 17.18], [-8.23, 6.73, 17.54], [-6.17, 3.83, 18.78], [-8.23, 4.97, 19.14], [-6.17, 8.09, 20.12], [-6.17, 4.42, 21.09], [-8.23, 5.52, 21.4], [-4.04, 9.56, 22.75], [-6.19, 10.61, 22.98], [-6.2, 7.16, 24.2], [-6.01, 3.56, 25.01], [-8.2, 4.55, 25.17], [-0.0, 0.4, 7.27], [-12.34, 8.26, 7.4], [0.0, 4.81, 8.33], [0.0, 1.13, 9.37], [-12.34, 9.15, 9.62], [-12.34, 13.09, 11.0], [-12.34, 7.43, 11.3], [-0.0, 3.7, 12.28], [-12.34, 13.67, 13.26], [-12.34, 7.96, 13.62], [-12.34, 11.91, 14.86], [-0.0, 6.2, 15.22], [0.0, 2.47, 16.2], [-12.34, 12.44, 17.18], [0.0, 6.73, 17.54], [-12.34, 10.68, 18.78], [-0.0, 4.97, 19.14], [0.0, 1.23, 20.12], [-12.35, 11.23, 21.07], [0.02, 5.58, 21.37], [-12.38, 9.42, 22.64], [0.06, 3.83, 22.97], [-0.05, 0.27, 24.1], [-12.39, 9.84, 25.08], [0.13, 4.69, 25.14], [-2.06, 7.26, 7.27], [-2.06, 1.4, 7.4], [-4.11, 4.81, 8.33], [-2.06, 7.98, 9.37], [-2.06, 2.3, 9.62], [-2.06, 6.24, 11.0], [-0.0, 7.43, 11.3], [-4.11, 3.7, 12.28], [-2.06, 6.82, 13.26], [-2.06, 1.11, 13.62], [-2.06, 5.06, 14.86], [-4.11, 6.2, 15.22], [-4.11, 2.47, 16.2], [-2.06, 5.59, 17.18], [-4.11, 6.73, 17.54], [-2.06, 3.83, 18.78], [-4.11, 4.97, 19.14], [-2.06, 8.09, 20.12], [-2.03, 4.44, 21.09], [-4.11, 5.6, 21.35], [-2.04, 2.77, 22.81], [-4.07, 3.9, 22.94], [-1.98, 7.3, 24.26], [-1.99, 3.78, 25.08], [-4.03, 4.95, 25.07], [-4.17, 8.74, 37.53], [-5.48, 6.87, 36.24], [-4.17, 8.74, 34.6], [-5.48, 6.87, 33.13], [-4.16, 8.72, 31.68], [-5.5, 6.73, 30.15], [-4.23, 8.55, 28.87], [-5.71, 7.11, 27.06], [-7.35, 8.12, 37.53], [-8.66, 6.25, 36.24], [-7.34, 8.12, 34.6], [-8.65, 6.25, 33.13], [-7.35, 8.12, 31.7], [-8.67, 6.23, 30.13], [-7.37, 8.02, 28.9], [-8.85, 6.84, 27.08], [-0.43, 6.25, 37.53], [-1.74, 4.38, 36.24], [-0.43, 6.25, 34.6], [-1.74, 4.38, 33.13], [-0.45, 6.26, 31.58], [-1.81, 4.34, 30.07], [-0.7, 6.24, 28.47], [-1.9, 4.14, 27.19], [-3.61, 5.63, 37.53], [-4.92, 3.76, 36.24], [-3.61, 5.63, 34.6], [-4.92, 3.76, 33.13], [-3.62, 5.57, 31.6], [-4.95, 3.7, 30.05], [-3.73, 5.5, 28.48], [-5.49, 3.02, 26.9], [-6.79, 5.01, 37.53], [-6.04, 9.99, 36.24], [-6.78, 5.01, 34.6], [-6.04, 9.99, 33.13], [-6.79, 4.97, 31.62], [-6.06, 10.01, 30.14], [-6.82, 4.97, 28.53], [-6.11, 9.51, 27.38], [-11.09, 10.61, 37.53], [-12.39, 8.74, 36.24], [-11.08, 10.61, 34.6], [-12.39, 8.74, 33.13], [-11.06, 10.65, 31.61], [-12.37, 8.92, 30.12], [-10.85, 10.72, 28.5], [-12.58, 8.9, 26.82], [0.13, 3.14, 37.53], [-1.18, 1.27, 36.24], [0.13, 3.14, 34.6], [-1.18, 1.27, 33.13], [0.1, 3.13, 31.61], [-1.19, 1.23, 30.03], [0.03, 3.14, 28.55], [-0.48, 1.09, 26.93], [-3.05, 2.51, 37.53], [-2.3, 7.5, 36.24], [-3.05, 2.52, 34.6], [-2.3, 7.49, 33.13], [-3.04, 2.49, 31.58], [-2.32, 7.41, 30.1], [-3.12, 2.4, 28.5], [-2.6, 7.58, 26.98], [-10.52, 7.5, 37.53], [-9.78, 12.48, 36.24], [-10.52, 7.5, 34.6], [-9.78, 12.48, 33.13], [-10.52, 7.54, 31.65], [-11.74, 5.7, 30.09], [-10.46, 7.78, 28.74], [-11.45, 6.53, 27.0], [-13.7, 6.87, 37.53], [1.44, 5.01, 36.24], [-13.7, 6.88, 34.6], [1.44, 5.0, 33.13], [-13.7, 6.9, 31.63], [1.44, 5.04, 30.03], [-13.44, 7.05, 28.74], [1.55, 5.32, 27.65], [-7.91, 11.23, 37.53], [-9.22, 9.36, 36.24], [-7.91, 11.24, 34.6], [-9.22, 9.36, 33.13], [-7.9, 11.27, 31.61], [-9.17, 9.5, 30.13], [-7.88, 11.39, 28.53], [-8.58, 9.34, 26.85]], "relaxed_positions_A": [[-10.28, 7.26, 7.27], [-8.23, 8.26, 7.4], [-10.28, 11.66, 8.33], [-10.28, 7.98, 9.37], [-8.23, 9.15, 9.62], [-10.28, 6.24, 11.0], [-8.23, 7.43, 11.3], [-10.28, 10.55, 12.28], [-10.28, 6.82, 13.26], [-8.23, 7.96, 13.62], [-10.28, 5.06, 14.86], [-12.34, 6.2, 15.22], [-10.28, 9.32, 16.2], [-10.28, 5.59, 17.18], [-12.34, 6.73, 17.54], [-8.23, 10.68, 18.78], [-10.28, 11.82, 19.14], [-10.28, 8.09, 20.12], [-8.25, 11.21, 21.11], [-10.3, 12.32, 21.44], [-8.26, 9.45, 22.76], [-10.36, 10.52, 22.97], [-10.37, 6.84, 24.36], [-8.38, 10.01, 25.11], [-10.47, 11.21, 25.24], [-6.17, 7.26, 7.27], [-4.11, 8.26, 7.4], [-8.23, 4.81, 8.33], [-6.17, 7.98, 9.37], [-4.11, 9.15, 9.62], [-6.17, 6.24, 11.0], [-4.11, 7.43, 11.3], [-6.17, 10.55, 12.28], [-6.17, 6.82, 13.26], [-4.11, 7.96, 13.62], [-6.17, 5.06, 14.86], [-8.23, 6.2, 15.22], [-6.17, 9.32, 16.2], [-6.17, 5.59, 17.18], [-8.23, 6.73, 17.54], [-6.17, 3.83, 18.78], [-8.23, 4.97, 19.14], [-6.17, 8.09, 20.12], [-6.17, 4.39, 21.09], [-8.23, 5.49, 21.44], [-4.03, 9.55, 22.81], [-6.18, 10.58, 22.99], [-6.28, 7.09, 24.09], [-5.97, 3.56, 25.05], [-8.24, 4.46, 25.23], [-0.0, 0.4, 7.27], [-12.34, 8.26, 7.4], [0.0, 4.81, 8.33], [0.0, 1.13, 9.37], [-12.34, 9.15, 9.62], [-12.34, 13.09, 11.0], [-12.34, 7.43, 11.3], [0.0, 3.7, 12.28], [-12.34, 13.67, 13.26], [-12.34, 7.96, 13.62], [-12.34, 11.91, 14.86], [0.0, 6.2, 15.22], [0.0, 2.47, 16.2], [-12.34, 12.44, 17.18], [0.0, 6.73, 17.54], [-12.34, 10.68, 18.78], [0.0, 4.97, 19.14], [0.0, 1.23, 20.12], [-12.35, 11.21, 21.07], [0.01, 5.56, 21.41], [-12.4, 9.38, 22.67], [0.06, 3.8, 22.99], [-0.07, 0.21, 24.13], [-12.41, 9.72, 25.12], [0.1, 4.62, 25.19], [-2.06, 7.26, 7.27], [-2.06, 1.4, 7.4], [-4.11, 4.81, 8.33], [-2.06, 7.98, 9.37], [-2.06, 2.3, 9.62], [-2.06, 6.24, 11.0], [-0.0, 7.43, 11.3], [-4.11, 3.7, 12.28], [-2.06, 6.82, 13.26], [-2.06, 1.11, 13.62], [-2.06, 5.06, 14.86], [-4.11, 6.2, 15.22], [-4.11, 2.47, 16.2], [-2.06, 5.59, 17.18], [-4.11, 6.73, 17.54], [-2.06, 3.83, 18.78], [-4.11, 4.97, 19.14], [-2.06, 8.09, 20.12], [-2.04, 4.43, 21.09], [-4.11, 5.6, 21.38], [-2.06, 2.76, 22.86], [-4.09, 3.91, 22.96], [-1.97, 7.27, 24.2], [-2.05, 3.78, 25.05], [-4.05, 5.03, 25.09], [-4.16, 8.73, 37.55], [-5.47, 6.86, 36.25], [-4.16, 8.73, 34.62], [-5.47, 6.86, 33.15], [-4.14, 8.7, 31.67], [-5.51, 6.72, 30.15], [-4.17, 8.41, 28.83], [-6.03, 7.11, 27.04], [-7.34, 8.11, 37.55], [-8.65, 6.24, 36.25], [-7.34, 8.11, 34.62], [-8.65, 6.24, 33.15], [-7.34, 8.11, 31.73], [-8.66, 6.23, 30.15], [-7.38, 8.05, 28.96], [-8.79, 6.8, 27.12], [-0.43, 6.24, 37.55], [-1.74, 4.37, 36.25], [-0.42, 6.24, 34.62], [-1.73, 4.37, 33.15], [-0.44, 6.24, 31.61], [-1.79, 4.32, 30.1], [-0.68, 6.2, 28.47], [-1.93, 4.13, 27.16], [-3.6, 5.62, 37.55], [-4.91, 3.75, 36.25], [-3.6, 5.62, 34.62], [-4.91, 3.75, 33.15], [-3.61, 5.54, 31.6], [-4.95, 3.65, 30.03], [-3.7, 5.43, 28.46], [-5.48, 3.03, 26.93], [-6.78, 5.0, 37.55], [-6.04, 9.98, 36.25], [-6.78, 5.0, 34.62], [-6.03, 9.97, 33.15], [-6.76, 4.96, 31.63], [-6.01, 9.99, 30.14], [-6.8, 4.99, 28.55], [-5.95, 9.53, 27.48], [-11.08, 10.6, 37.55], [-12.39, 8.73, 36.25], [-11.08, 10.6, 34.62], [-12.39, 8.73, 33.15], [-11.08, 10.65, 31.63], [-12.37, 8.9, 30.11], [-10.76, 10.71, 28.52], [-12.64, 8.84, 26.87], [0.13, 3.13, 37.55], [-1.17, 1.26, 36.25], [0.14, 3.13, 34.62], [-1.17, 1.26, 33.15], [0.1, 3.13, 31.62], [-1.18, 1.22, 30.02], [0.01, 3.11, 28.55], [-0.55, 0.95, 27.02], [-3.04, 2.5, 37.55], [-2.3, 7.49, 36.25], [-3.04, 2.51, 34.62], [-2.3, 7.48, 33.15], [-3.05, 2.48, 31.58], [-2.3, 7.36, 30.12], [-3.09, 2.38, 28.5], [-2.44, 7.57, 27.01], [-10.52, 7.49, 37.55], [-9.77, 12.47, 36.25], [-10.52, 7.49, 34.62], [-9.77, 12.47, 33.15], [-10.53, 7.55, 31.66], [-11.71, 5.7, 30.12], [-10.48, 7.81, 28.74], [-11.38, 6.41, 27.09], [-13.7, 6.86, 37.55], [1.44, 5.0, 36.25], [-13.7, 6.87, 34.62], [1.44, 4.99, 33.15], [-13.7, 6.9, 31.65], [1.42, 5.05, 30.01], [-13.44, 7.0, 28.78], [1.59, 5.21, 27.63], [-7.9, 11.22, 37.55], [-9.21, 9.35, 36.25], [-7.9, 11.23, 34.62], [-9.21, 9.35, 33.15], [-7.89, 11.26, 31.64], [-9.15, 9.5, 30.15], [-7.84, 11.41, 28.57], [-8.54, 9.29, 26.98]], "largest_force_eV_per_A": 0.065}, "run_times": ["structure search with the learned potential PET-MAD and D3 (188 atoms): 310 s on 16 vCPUs (Intel Xeon).", "r²SCAN+rVV10 potentials and edges of a bulk crystal in our DFT code (5 atoms): 6 s on 16 vCPUs (AMD EPYC).", "HSE06 band edges of a bulk crystal in our DFT code (5 atoms): 17 s on 16 vCPUs (Intel Xeon).", "r²SCAN+rVV10 relaxation of a slab in our DFT code, 5 runs (88 to 188 atoms): 53 to 3,332 s each on 16 vCPUs (Intel Xeon).", "r²SCAN+rVV10 single point of a slab in our DFT code, 2 runs (188 atoms): 260 to 347 s each on 60 vCPUs (AMD EPYC).", "r²SCAN+rVV10 single point of a slab in our DFT code, 3 runs (88 to 100 atoms): 58 to 345 s each on 16 vCPUs (Intel Xeon).", "r²SCAN+rVV10 relaxation of a slab in our DFT code (188 atoms): 3,726 s on 16 vCPUs (Intel Xeon)."]}